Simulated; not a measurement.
{"formula": "Na2Sn(PO4)2", "space_group": "P-3", "property": "orbital make-up of the electronic states", "method": {"name": "r²SCAN, with Löwdin's projections of the states", "program": "our DFT code", "known_error": "In our tests on 61 crystals, our DFT code and VASP agreed within 0.05 eV on a centre and 1 point on a share nine times in ten, but another choice of orbitals often changes a share by 10 to 60% of itself, and typically moves a centre by 0.1 eV, or by 0.3 for an early metal's d and 0.7 for a metal's p."}, "notes": ["Our DFT code projects the states on free atoms' orbitals, made orthogonal by Löwdin's method, and our own script averages over energy, so counts and shares are approximate.", "A shell's centre is the mean energy of the middle 80% of its filled states, over all its element's atoms, and its marks are the means around their 10% and 90% points. Its count includes its share of the bonds, so a formally empty shell has one too.", "What a shell has below the lowest energy that is counted, as in the 2s bands of N, O and F, is left out, so its count can be short.", "Energies are from the valence-band top, and states are counted down to −12 eV, or −17 for Sn 5s. A shell may have gaps between its marks, so its centre is a mean and needn't be a level. Weight in a distant band can pull a mark far out, and the centre too.", "The shares of the highest filled and the lowest empty state are means over any states that are degenerate with them. Those within 0.3 eV can differ, since a flatter band nearby can outweigh that state.", "These states are calculated without spin–orbit coupling, which would split Sn 5p.", "The remaining notes are on the crystal's structure and ground state.", "The gap in r²SCAN is typically 20 to 30% too narrow, by our tests."], "caution": "Some of these results are doubtful; see the notes after them.", "structure": {"cell": {"a": 4.872, "c": 8.428}, "sites": [["Na", "2d", "1/3", "2/3", 0.3518], ["Sn", "1a", 0, 0, 0], ["P", "2d", "1/3", "2/3", 0.7934], ["O", "2d", "1/3", "2/3", 0.6151], ["O", "6g", 0.0446, 0.3567, 0.855]], "relaxed_in": "r²SCAN", "starting_structure": "a guess, made by putting other elements into another crystal's structure, and relaxing or resizing it with learned potentials"}, "values": {"filled_shells": {"Sn 5s": {"electrons_per_atom": 0.6, "centre_eV": -7.98, "lower_mark_eV": -9.3, "upper_mark_eV": -3.4}, "Sn 5p": {"electrons_per_atom": 0.9, "centre_eV": -5.57, "lower_mark_eV": -7.8, "upper_mark_eV": -2.4}, "P 3p": {"electrons_per_atom": 1.1, "centre_eV": -4.77, "lower_mark_eV": -6.7, "upper_mark_eV": -2.3}, "O 2p": {"electrons_per_atom": 5.1, "centre_eV": -2.51, "lower_mark_eV": -6.4, "upper_mark_eV": -0.3}}, "shares_within_0.3_eV_of_the_valence_band_top_percent": {"O 2p": 97, "P 3p": 1, "the rest": 2}, "shares_within_0.3_eV_of_the_conduction_band_bottom_percent": {"Sn 5s": 32, "O 2p": 15, "the rest": 53}, "shares_of_the_highest_filled_state_percent": {"O 2p": 99, "the rest": 1}, "shares_of_the_lowest_empty_state_percent": {"Sn 5s": 29, "O 2p": 11, "the rest": 60}}, "ground_state": {"method": "r²SCAN", "program": "our DFT code", "energy_above_hull_meV_per_atom": 0, "magnetic_order": "none"}, "notes_on_the_results": {"notes": ["The rest of the states lies in shells that aren't named, such as most elements' outer s, or in no orbital, as between the atoms. At the conduction-band bottom it is so large that the named shells are a poor description. Most metals' empty p shells aren't projected on, so their neighbours' counts and shares take in part of that weight."]}, "run_times": {"this_property": ["Our DFT code, r²SCAN single point with density of states (13 atoms, 108 k-points, 1,183-point k-mesh for the density of states): 7 s on 16 vCPUs (AMD EPYC)."]}}